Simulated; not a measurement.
{"formula": "Pd6Ag5As", "space_group": "Immm", "property": "Bader charges", "method": {"name": "r²SCAN, with Bader's analysis of the density", "program": "our DFT code", "known_error": "In our tests on over 100 crystals, our DFT code's and VASP's mean charges of an element differed by 0.01 e in the median, and by about 0.3 e at most, in perchlorates, where our DFT code's match a calculation with all the electrons."}, "notes": ["A Bader charge is not an oxidation state: in a salt it's usually smaller, and in an alloy it also counts how the atoms share the space.", "Our own script averages the atoms' charges, and gives any maximum of the density on a bond between two like atoms of a non-metal or metalloid to those atoms.", "Electrons between the atoms, as in an electride, count as an atom's unless the density has a maximum there."], "structure": {"cell": {"a": 4.336, "b": 7.01, "c": 12.606}, "sites": [["Pd", "4g", 0, 0.2933, 0], ["Pd", "8l", 0, 0.2219, 0.3462], ["Ag", "2b", 0, 0.5, 0.5], ["Ag", "4i", 0, 0, 0.1542], ["Ag", "4j", 0.5, 0, 0.3038], ["As", "2c", 0.5, 0.5, 0]], "relaxed_in": "r²SCAN", "starting_structure": "a guess, made by putting other elements into a known structure and scaling its cell"}, "values": {"mean_charges_e": {"Pd": -0.12, "Ag": 0.1, "As": 0.24}, "mean_basin_volumes_Å3": {"Pd": 16.3, "Ag": 16.0, "As": 13.9}}, "ground_state": {"method": "r²SCAN", "program": "our DFT code", "energy_above_hull_meV_per_atom": 1, "magnetic_order": "none"}, "run_times": {"this_property": ["Our DFT code, r²SCAN single point with Bader charges (12 atoms, 480 k-points): 26 s on 16 vCPUs (Intel Xeon)."]}}